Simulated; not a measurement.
{"material": "Imma MgB₇(010) on Pnma Na₂S₅(110)", "family": "junctions of semiconductors and insulators", "design": {"substrate": "Na2S5", "film": "MgB7", "fit": 1}, "method": "One abrupt interface between two stoichiometric slabs in vacuum, at 0 K, with the film strained to the substrate. Indices are on the axes of each space group's standard setting. Each crystal was relaxed beforehand in r²SCAN+rVV10 in VASP. The learned potential PET-MAD ranked its faces and endings, and with D3 chose the arrangement, and but for magnetic metals and some other magnets set the film's thinning and inner displacements and each slab's far face, which DFT holds as they are. r²SCAN+rVV10 in our DFT code (PAW, 480 eV, dipole correction) relaxed up to 6 Å on each side of the interface, and the same atoms of each slab alone, for up to three pairs of endings. The values are those of the pair with the highest work of separation less the cost of its two cuts, which is the potential's less what the bare slabs gain in DFT. Band edges are those of the unstrained bulk crystals in HSE06, plus any spin–orbit shift from r²SCAN in VASP, lined up by the atoms' potentials in each slab's middle, and followed to the interface along any field there.", "check_against_measurements": {"summary": "The valence offsets were compared with published measurements on 103 pairs, whatever face was measured, and the conduction offsets on 40, many of them derived from measured gaps. They were 0.91 and 0.93 eV off (root mean square). Half of the valence offsets were within 0.38 eV, but 19 missed by over 1 eV, and the worst by 3.9 eV. Sorted afterwards, those with a face that is said to be made neutral by a partly filled plane, or with a warning of a field, did no better than predicting no change, and those with a gap of over 6 eV were about 1.2 eV off. The work and the dipole are unchecked. About a fifth of the library was added after this comparison: most of its magnets, ordered alloys and semimetals, every crystal of over 24 atoms, and those with Pr, Nd or a noble gas.", "properties": {"valence offset": {"bar": "missed, with a mean error in a change of 0.92 eV, against a bar of 0.35 and 1.76 for predicting no change", "least_change_taken_as_resolved": "0.95 eV"}, "conduction offset": {"bar": "missed, with a mean error in a change of 0.70 eV, against a bar of 0.35 and 1.42 for predicting no change", "least_change_taken_as_resolved": "0.95 eV"}}}, "known_limit": "Our DFT code often warns that a k-mesh, which is shifted off Γ, lacks the crystal's symmetry. For 107 bulk crystals with that warning, the HSE06 gaps were within 0.1 eV of VASP's. Its effect on the slabs is untested.", "warnings": ["Only those faces of Na₂S₅ that have small cells were tried, so it may have one of lower energy.", "Only those faces of MgB₇ that have small cells were tried, so it may have one of lower energy.", "Nothing tests how far the two crystals would react in time, or whether this interface could be grown. Other faces, endings or oxygen contents can give very different values."], "caution": "Some of these results are doubtful; see the notes after them.", "substrate": {"formula": "Na2S5", "space_group": "Pnma", "lattice_lengths_A": [7.573, 14.385, 5.74], "face": "(110)", "cells_in_the_ending": 1, "outer_planes_before_relaxing": "NaS, S at 0.9 Å, S₃ at 1.5 Å, Na₂ at 2.2 Å (the cut goes through a plane of NaS₂, and leaves it partly filled, with NaS)", "on_the_relaxed_bare_face": "each element's outermost atom lies at a depth of 0.0 Å for S and 0.3 Å for Na", "hse06_gap_eV": 2.78, "r2scan_rvv10_gap_without_spin_orbit_coupling_eV": 1.96, "spin_orbit_coupling_included": false, "bare_ionisation_energy_eV": 5.09, "bare_electron_affinity_eV": 2.31}, "film": {"formula": "MgB7", "space_group": "Imma", "lattice_lengths_A": [5.954, 10.416, 8.092], "face": "(010)", "cells_in_the_ending": 1, "outer_planes_before_relaxing": "Mg₂, B₄ at 1.0 Å, B₁₀ at 1.8 Å (the cut goes through a plane of Mg₄, and leaves it partly filled, with Mg₂)", "on_the_relaxed_bare_face": "each element's outermost atom lies at a depth of 0.0 Å for Mg and 1.5 Å for B", "note": "The lattice lengths are the unstrained crystal's, and the bare levels the strained film's.", "hse06_gap_eV": 2.15, "r2scan_rvv10_gap_without_spin_orbit_coupling_eV": 1.67, "spin_orbit_coupling_included": false, "bare_ionisation_energy_eV": 4.44, "bare_electron_affinity_eV": 2.28}, "fit": "2 cells of MgB₇(010) on 1 of Na₂S₅(110), with [100] along [001], in 93.3 Å² and 340 atoms; the film is strained by +0.4% and −3.6% in the plane and +0.3% along its normal", "values": {"valence_offset_eV": 0.74, "conduction_offset_eV": 0.12, "work_of_separation_J_per_m2": 2.58, "shortest_distance_across_A": 1.86, "interface_dipole_eV": 0.09, "alignment": "between types I and II, as the two conduction edges are nearly level"}, "standard_errors": {"valence_offset_eV": 0.06, "conduction_offset_eV": 0.06, "interface_dipole_eV": 0.06}, "definitions": {"valence_offset_eV": "The film's valence edge less the substrate's.", "conduction_offset_eV": "The film's conduction edge less the substrate's.", "work_of_separation_J_per_m2": "The energy to part the interface into two relaxed slabs, with the film still strained.", "shortest_distance_across_A": "The shortest distance between an atom of the substrate and one of the film.", "interface_dipole_eV": "How far joining raises the film's levels against the substrate's, from where a common vacuum level puts them.", "standard_errors": "Rough allowances for tied endings, a field in a slab, charge in r²SCAN's bands or a semimetal's gap on the k-mesh. They aren't statistical, and leave out the method's own error."}, "search": ["the learned potential PET-MAD, with D3's dispersion, relaxed 32 placings, and has a work of separation of 2.84 J/m² for this one", "Na₂S₅ ends, before relaxing and in one cell of its face, in NaS, S at 0.9 Å, S₃ at 1.5 Å, Na₂ at 2.2 Å (the cut goes through a plane of NaS₂, and leaves it partly filled, with NaS)", "MgB₇ ends, before relaxing and in one cell of its face, in Mg₂, B₄ at 1.0 Å, B₁₀ at 1.8 Å (the cut goes through a plane of Mg₄, and leaves it partly filled, with Mg₂)"], "other_endings": [], "bonding": "shortest distance across 1.86 Å (B–S, the film's atom first); contacts within 1.17 times their covalent radii and 0.7 Å of both atoms' shortest: B–S 5.4 per nm² at 1.86–1.93 Å, Mg–S 10.7 per nm² at 2.37–2.70 Å, B–Na 3.2 per nm² at 2.51–2.87 Å", "structure": {"cell_A": [[5.74, 0.0, 0.0], [0.0, 16.257, 0.0], [0.0, 0.0, 56.0]], "symbols": "S Na S S S S Na Na S S S S S Na Na S S S S S Na Na S S S S S Na Na S S S S S Na Na S S S S S Na Na S S S S S Na Na S S S S S Na Na S S S S S Na Na S S S S S Na Na S S S S S Na Na S S S S Na S Mg Mg B B B B B B B B B B B B B B B B B B B B B B B B B B B B Mg Mg Mg Mg B B B B B B B B B B B B B B B B B B B B B B B B B B B B Mg Mg Mg Mg B B B B B B B B B B B B B B B B B B B B B B B B B B B B Mg Mg Mg Mg B B B B B B B B B B B B B B B B B B B B B B B B B B B B Mg Mg Mg Mg B B B B B B B B B B B B B B B B B B B B B B B B B B B B Mg Mg Mg Mg B B B B B B B B B B B B B B B B B B B B B B B B B B B B Mg Mg Mg Mg B B B B B B B B B B B B B B B B B B B B B B B B B B B B Mg Mg Mg Mg B B B B B B B B B B B B B B B B B B B B B B B B B B B B Mg Mg", "substrate_atoms": 84, "positions_from_the_learned_potential_A": [[4.97, 3.69, 7.0], [1.48, 5.38, 7.32], [0.86, 2.81, 7.9], [4.07, 5.0, 8.35], [4.86, 10.51, 8.46], [5.03, 6.87, 8.35], [2.9, 8.74, 9.35], [0.05, 0.57, 9.35], [0.68, 10.55, 9.76], [0.86, 6.74, 9.7], [1.56, 12.45, 9.77], [3.55, 2.2, 10.33], [4.77, 14.57, 10.46], [1.22, 3.99, 10.51], [4.08, 11.83, 11.04], [1.98, 1.23, 11.24], [0.67, 13.62, 11.24], [4.47, 3.37, 11.79], [3.87, 9.1, 11.89], [3.52, 5.22, 11.89], [0.02, 7.06, 12.49], [2.88, 15.13, 12.52], [2.23, 8.9, 13.11], [1.92, 5.04, 13.17], [1.3, 10.74, 13.22], [5.1, 0.48, 13.66], [3.82, 12.84, 13.8], [1.69, 2.29, 13.82], [4.56, 10.05, 14.52], [0.95, 15.77, 14.54], [2.23, 11.87, 14.68], [4.16, 1.61, 15.13], [4.79, 7.31, 15.17], [5.1, 3.45, 15.23], [2.87, 5.29, 15.85], [0.0, 13.42, 15.85], [0.64, 7.13, 16.46], [0.95, 3.28, 16.52], [1.57, 8.98, 16.57], [3.51, 14.97, 17.01], [4.79, 11.08, 17.15], [1.18, 0.53, 17.17], [4.05, 8.29, 17.87], [1.92, 14.0, 17.89], [0.64, 10.11, 18.03], [4.44, 16.1, 18.48], [3.82, 5.54, 18.52], [3.51, 1.69, 18.58], [0.0, 3.53, 19.2], [2.87, 11.66, 19.2], [2.23, 5.37, 19.81], [1.92, 1.51, 19.88], [1.3, 7.21, 19.92], [5.1, 13.21, 20.37], [3.82, 9.31, 20.5], [1.69, 15.02, 20.52], [4.56, 6.53, 21.22], [0.95, 12.24, 21.24], [2.23, 8.34, 21.38], [4.16, 14.34, 21.83], [4.79, 3.78, 21.87], [4.99, 0.0, 21.9], [2.79, 1.87, 22.58], [0.03, 9.93, 22.46], [0.54, 3.68, 23.28], [0.74, 0.02, 23.32], [1.61, 5.47, 23.32], [3.68, 11.38, 24.68], [4.84, 7.61, 23.67], [0.72, 13.5, 23.79], [4.14, 4.98, 25.01], [1.71, 10.97, 25.12], [0.73, 6.79, 24.66], [4.22, 13.17, 25.57], [2.81, 2.53, 25.54], [3.03, 14.63, 24.78], [5.66, 1.69, 25.58], [3.21, 8.61, 25.59], [3.11, 1.46, 27.32], [5.72, 15.72, 27.28], [5.73, 3.91, 27.24], [5.49, 8.48, 27.23], [2.89, 4.12, 27.92], [2.81, 6.59, 27.19], [4.29, 9.18, 49.0], [2.88, 12.37, 48.51], [5.71, 11.43, 48.05], [2.88, 15.05, 48.07], [0.01, 8.18, 47.59], [2.84, 10.2, 47.71], [0.0, 9.85, 47.29], [2.84, 8.53, 47.3], [4.3, 10.87, 47.17], [1.45, 7.5, 47.2], [1.41, 10.87, 47.2], [4.29, 7.5, 47.21], [4.83, 12.55, 47.01], [1.94, 13.96, 47.0], [0.9, 12.56, 47.02], [3.79, 13.96, 46.99], [0.9, 9.9, 45.69], [3.78, 8.47, 45.7], [4.82, 9.9, 45.68], [1.96, 8.47, 45.71], [1.42, 11.58, 45.54], [4.3, 14.92, 45.54], [4.31, 11.58, 45.53], [1.44, 14.92, 45.54], [5.73, 12.64, 45.49], [2.87, 13.86, 45.48], [5.74, 14.34, 44.85], [2.86, 12.16, 44.85], [5.74, 11.02, 44.63], [2.87, 7.35, 44.63], [1.43, 13.25, 43.76], [4.3, 13.25, 43.76], [5.74, 8.24, 43.77], [2.87, 10.13, 43.76], [2.87, 7.32, 42.89], [5.74, 11.05, 42.89], [2.87, 12.15, 42.63], [5.74, 14.35, 42.63], [2.87, 13.85, 42.01], [5.74, 12.65, 42.0], [1.44, 14.92, 41.96], [4.31, 11.58, 41.96], [4.3, 14.92, 41.96], [1.43, 11.58, 41.96], [1.96, 8.47, 41.84], [4.83, 9.9, 41.83], [3.77, 8.47, 41.83], [0.9, 9.9, 41.83], [3.77, 13.97, 40.47], [0.9, 12.54, 40.47], [1.96, 13.97, 40.47], [4.83, 12.54, 40.47], [4.3, 7.52, 40.34], [1.43, 10.85, 40.34], [1.44, 7.52, 40.34], [4.31, 10.86, 40.34], [2.87, 8.59, 40.3], [5.74, 9.79, 40.3], [2.87, 10.28, 39.67], [5.74, 8.09, 39.67], [2.87, 15.11, 39.41], [5.74, 11.39, 39.41], [4.3, 9.18, 38.54], [1.43, 9.19, 38.54], [2.87, 12.31, 38.54], [5.74, 14.19, 38.54], [5.74, 11.39, 37.67], [2.87, 15.12, 37.66], [5.74, 8.09, 37.41], [2.87, 10.29, 37.4], [5.74, 9.79, 36.78], [2.87, 8.59, 36.78], [4.31, 10.85, 36.74], [1.44, 7.52, 36.74], [1.43, 10.85, 36.74], [4.3, 7.52, 36.74], [4.83, 12.54, 36.61], [1.96, 13.97, 36.6], [0.9, 12.54, 36.61], [3.77, 13.97, 36.61], [0.9, 9.9, 35.25], [3.77, 8.47, 35.25], [4.83, 9.9, 35.25], [1.96, 8.47, 35.24], [1.43, 11.58, 35.12], [4.3, 14.92, 35.12], [4.31, 11.58, 35.12], [1.44, 14.92, 35.12], [5.74, 12.65, 35.08], [2.87, 13.85, 35.07], [5.74, 14.35, 34.45], [2.87, 12.15, 34.45], [5.74, 11.05, 34.19], [2.87, 7.32, 34.19], [1.43, 13.25, 33.31], [4.3, 13.25, 33.31], [5.74, 8.24, 33.32], [2.87, 10.13, 33.31], [2.86, 7.35, 32.44], [0.0, 11.02, 32.47], [2.86, 12.15, 32.27], [0.0, 14.35, 32.26], [2.86, 13.85, 31.63], [0.0, 12.65, 31.63], [1.44, 14.93, 31.55], [4.3, 11.58, 31.58], [4.31, 14.93, 31.58], [1.43, 11.59, 31.55], [1.94, 8.47, 31.34], [4.83, 9.9, 31.4], [3.78, 8.47, 31.36], [0.9, 9.91, 31.37], [3.77, 13.95, 30.17], [0.9, 12.58, 30.12], [1.94, 13.95, 30.12], [4.81, 12.55, 30.16], [4.31, 7.53, 29.9], [1.38, 10.91, 29.87], [1.41, 7.53, 29.86], [4.29, 10.88, 29.93], [2.86, 8.54, 29.77], [5.71, 9.85, 29.83], [2.85, 10.19, 29.51], [5.7, 8.25, 29.17], [2.91, 15.0, 29.12], [5.68, 11.51, 29.07], [1.09, 10.4, 27.5], [4.84, 13.66, 28.1], [4.29, 1.05, 49.0], [2.88, 4.24, 48.51], [5.71, 3.3, 48.05], [2.88, 6.92, 48.07], [0.01, 0.05, 47.59], [2.84, 2.08, 47.71], [0.0, 1.72, 47.29], [2.84, 0.4, 47.3], [4.3, 2.74, 47.17], [1.45, 15.63, 47.2], [1.41, 2.74, 47.2], [4.29, 15.63, 47.21], [4.83, 4.43, 47.01], [1.94, 5.83, 47.0], [0.9, 4.43, 47.02], [3.79, 5.83, 46.99], [0.9, 1.77, 45.69], [3.78, 0.35, 45.7], [4.82, 1.77, 45.68], [1.96, 0.35, 45.71], [1.42, 3.45, 45.54], [4.3, 6.79, 45.54], [4.31, 3.45, 45.53], [1.44, 6.79, 45.54], [5.73, 4.52, 45.49], [2.87, 5.74, 45.48], [5.74, 6.22, 44.85], [2.86, 4.03, 44.85], [5.74, 2.89, 44.63], [2.87, 15.48, 44.63], [1.43, 5.12, 43.76], [4.3, 5.12, 43.76], [5.74, 0.11, 43.77], [2.87, 2.0, 43.76], [2.87, 15.45, 42.89], [5.74, 2.92, 42.89], [2.87, 4.02, 42.63], [5.74, 6.22, 42.63], [2.87, 5.72, 42.01], [5.74, 4.52, 42.0], [1.44, 6.79, 41.96], [4.31, 3.45, 41.96], [4.3, 6.79, 41.96], [1.43, 3.46, 41.96], [1.96, 0.34, 41.84], [4.83, 1.77, 41.83], [3.77, 0.34, 41.83], [0.9, 1.77, 41.83], [3.77, 5.84, 40.47], [0.9, 4.41, 40.47], [1.96, 5.84, 40.47], [4.83, 4.41, 40.47], [4.3, 15.65, 40.34], [1.43, 2.73, 40.34], [1.44, 15.65, 40.34], [4.31, 2.73, 40.34], [2.87, 0.46, 40.3], [5.74, 1.66, 40.3], [2.87, 2.16, 39.67], [5.74, 16.22, 39.67], [2.87, 6.99, 39.41], [5.74, 3.26, 39.41], [4.3, 1.06, 38.54], [1.43, 1.06, 38.54], [2.87, 4.18, 38.54], [5.74, 6.06, 38.54], [5.74, 3.26, 37.67], [2.87, 6.99, 37.66], [5.74, 16.22, 37.41], [2.87, 2.16, 37.4], [5.74, 1.66, 36.78], [2.87, 0.46, 36.78], [4.31, 2.73, 36.74], [1.44, 15.65, 36.74], [1.43, 2.72, 36.74], [4.3, 15.65, 36.74], [4.83, 4.41, 36.61], [1.96, 5.84, 36.6], [0.9, 4.41, 36.61], [3.77, 5.84, 36.61], [0.9, 1.77, 35.25], [3.77, 0.34, 35.25], [4.83, 1.77, 35.25], [1.96, 0.34, 35.24], [1.43, 3.45, 35.12], [4.3, 6.79, 35.12], [4.31, 3.46, 35.12], [1.44, 6.79, 35.12], [5.74, 4.52, 35.08], [2.87, 5.72, 35.07], [5.74, 6.22, 34.45], [2.87, 4.02, 34.45], [5.74, 2.92, 34.19], [2.87, 15.45, 34.19], [1.43, 5.12, 33.31], [4.3, 5.12, 33.31], [5.74, 0.11, 33.32], [2.87, 2.0, 33.31], [2.87, 15.48, 32.47], [0.01, 2.89, 32.44], [2.87, 4.02, 32.21], [5.73, 6.22, 32.22], [2.86, 5.73, 31.58], [0.0, 4.5, 31.59], [1.42, 6.8, 31.51], [4.31, 3.44, 31.52], [4.3, 6.79, 31.52], [1.44, 3.44, 31.51], [1.97, 0.34, 31.37], [4.84, 1.76, 31.34], [3.79, 0.34, 31.38], [0.91, 1.76, 31.33], [3.81, 5.83, 30.09], [0.92, 4.41, 30.09], [1.94, 5.83, 30.08], [4.81, 4.41, 30.1], [4.32, 15.63, 29.95], [1.43, 2.7, 29.85], [1.47, 15.63, 29.91], [4.31, 2.7, 29.89], [2.9, 0.37, 29.81], [5.74, 1.66, 29.75], [2.87, 2.0, 29.17], [0.01, 16.23, 29.19], [2.89, 6.92, 29.02], [5.72, 3.34, 29.03], [2.33, 15.5, 26.96], [0.43, 6.22, 27.86]], "relaxed_positions_A": [[4.97, 3.69, 7.0], [1.48, 5.38, 7.32], [0.86, 2.81, 7.9], [4.07, 5.0, 8.35], [4.86, 10.51, 8.46], [5.03, 6.87, 8.35], [2.9, 8.74, 9.35], [0.05, 0.57, 9.35], [0.68, 10.55, 9.76], [0.86, 6.74, 9.7], [1.56, 12.45, 9.77], [3.55, 2.2, 10.33], [4.77, 14.57, 10.46], [1.22, 3.99, 10.51], [4.08, 11.83, 11.04], [1.98, 1.23, 11.24], [0.67, 13.62, 11.24], [4.47, 3.37, 11.79], [3.87, 9.1, 11.89], [3.52, 5.22, 11.89], [0.02, 7.06, 12.49], [2.88, 15.13, 12.52], [2.23, 8.9, 13.11], [1.92, 5.04, 13.17], [1.3, 10.74, 13.22], [5.1, 0.48, 13.66], [3.82, 12.84, 13.8], [1.69, 2.29, 13.82], [4.56, 10.05, 14.52], [0.95, 15.77, 14.54], [2.23, 11.87, 14.68], [4.16, 1.61, 15.13], [4.79, 7.31, 15.17], [5.1, 3.45, 15.23], [2.87, 5.29, 15.85], [0.0, 13.42, 15.85], [0.64, 7.13, 16.46], [0.95, 3.28, 16.52], [1.57, 8.98, 16.57], [3.51, 14.97, 17.01], [4.79, 11.08, 17.15], [1.18, 0.53, 17.17], [4.05, 8.29, 17.87], [1.92, 14.0, 17.89], [0.64, 10.11, 18.03], [4.44, 16.1, 18.48], [3.82, 5.54, 18.52], [3.51, 1.69, 18.58], [0.0, 3.53, 19.2], [2.87, 11.66, 19.2], [2.23, 5.37, 19.81], [1.92, 1.51, 19.88], [1.3, 7.21, 19.92], [5.1, 13.21, 20.37], [3.82, 9.31, 20.5], [1.69, 15.02, 20.52], [4.56, 6.53, 21.22], [0.95, 12.24, 21.24], [2.23, 8.34, 21.38], [4.16, 14.34, 21.83], [4.79, 3.78, 21.87], [4.98, 0.0, 21.84], [2.81, 1.87, 22.6], [0.01, 9.92, 22.5], [0.56, 3.68, 23.28], [0.74, 0.03, 23.24], [1.61, 5.47, 23.31], [3.69, 11.38, 24.61], [4.8, 7.59, 23.7], [0.74, 13.5, 23.76], [4.11, 5.02, 25.04], [1.69, 10.96, 25.0], [0.71, 6.76, 24.66], [4.25, 13.16, 25.54], [2.89, 2.48, 25.52], [3.04, 14.65, 24.78], [5.72, 1.69, 25.55], [3.25, 8.66, 25.71], [2.96, 1.42, 27.36], [5.66, 15.76, 27.31], [5.77, 3.87, 27.23], [5.62, 8.39, 27.24], [2.96, 4.1, 27.9], [2.8, 6.57, 27.2], [4.29, 9.16, 49.08], [2.89, 12.35, 48.59], [5.71, 11.41, 48.12], [2.88, 15.03, 48.14], [0.02, 8.16, 47.66], [2.84, 10.18, 47.79], [0.01, 9.83, 47.36], [2.85, 8.51, 47.38], [4.31, 10.85, 47.25], [1.45, 7.48, 47.28], [1.41, 10.85, 47.27], [4.29, 7.48, 47.29], [4.83, 12.53, 47.08], [1.95, 13.94, 47.08], [0.9, 12.54, 47.1], [3.79, 13.94, 47.07], [0.91, 9.87, 45.77], [3.78, 8.45, 45.78], [4.83, 9.88, 45.76], [1.96, 8.45, 45.78], [1.42, 11.56, 45.62], [4.31, 14.9, 45.62], [4.31, 11.56, 45.61], [1.44, 14.9, 45.62], [5.74, 12.62, 45.57], [2.87, 13.84, 45.56], [5.74, 14.32, 44.93], [2.87, 12.14, 44.93], [5.74, 11.0, 44.7], [2.87, 7.33, 44.71], [1.44, 13.23, 43.84], [4.31, 13.23, 43.84], [5.74, 8.22, 43.85], [2.87, 10.11, 43.84], [2.87, 7.3, 42.97], [5.74, 11.03, 42.97], [2.87, 12.13, 42.71], [5.74, 14.33, 42.71], [2.87, 13.83, 42.09], [5.74, 12.63, 42.08], [1.44, 14.9, 42.04], [4.31, 11.56, 42.04], [4.3, 14.9, 42.04], [1.43, 11.56, 42.04], [1.97, 8.45, 41.91], [4.84, 9.88, 41.91], [3.78, 8.45, 41.91], [0.91, 9.88, 41.91], [3.78, 13.94, 40.55], [0.91, 12.52, 40.55], [1.97, 13.95, 40.55], [4.84, 12.52, 40.55], [4.3, 7.5, 40.42], [1.43, 10.83, 40.42], [1.44, 7.5, 40.42], [4.31, 10.83, 40.42], [2.87, 8.57, 40.38], [5.74, 9.77, 40.37], [2.87, 10.26, 39.75], [5.74, 8.07, 39.75], [2.87, 15.09, 39.49], [5.74, 11.37, 39.49], [4.31, 9.16, 38.62], [1.44, 9.17, 38.62], [2.87, 12.29, 38.62], [5.74, 14.17, 38.62], [5.74, 11.37, 37.75], [2.87, 15.09, 37.74], [5.74, 8.07, 37.49], [2.87, 10.26, 37.48], [5.74, 9.77, 36.86], [2.87, 8.57, 36.86], [4.31, 10.83, 36.82], [1.44, 7.5, 36.82], [1.43, 10.83, 36.82], [4.3, 7.5, 36.82], [4.84, 12.51, 36.69], [1.97, 13.95, 36.68], [0.91, 12.52, 36.69], [3.78, 13.95, 36.69], [0.91, 9.88, 35.33], [3.78, 8.45, 35.32], [4.84, 9.88, 35.33], [1.97, 8.45, 35.32], [1.43, 11.56, 35.2], [4.3, 14.9, 35.19], [4.31, 11.56, 35.2], [1.44, 14.9, 35.19], [5.74, 12.63, 35.16], [2.87, 13.83, 35.15], [5.74, 14.33, 34.53], [2.87, 12.13, 34.53], [5.74, 11.03, 34.27], [2.87, 7.3, 34.27], [1.44, 13.23, 33.39], [4.31, 13.23, 33.39], [5.74, 8.22, 33.4], [2.87, 10.11, 33.39], [2.87, 7.36, 32.5], [0.01, 10.98, 32.53], [2.87, 12.14, 32.31], [0.0, 14.32, 32.31], [2.86, 13.85, 31.7], [0.01, 12.61, 31.7], [1.44, 14.92, 31.62], [4.31, 11.55, 31.64], [4.3, 14.92, 31.63], [1.44, 11.56, 31.61], [1.96, 8.47, 31.39], [4.84, 9.88, 31.43], [3.78, 8.46, 31.4], [0.91, 9.89, 31.4], [3.77, 13.91, 30.22], [0.9, 12.56, 30.2], [1.94, 13.91, 30.19], [4.82, 12.53, 30.24], [4.32, 7.49, 29.95], [1.39, 10.9, 29.92], [1.42, 7.5, 29.94], [4.3, 10.86, 30.0], [2.87, 8.52, 29.78], [5.71, 9.84, 29.87], [2.86, 10.16, 29.53], [5.72, 8.3, 29.16], [2.9, 14.93, 29.13], [5.68, 11.52, 29.12], [0.83, 10.57, 27.35], [4.85, 13.6, 28.13], [4.29, 1.03, 49.08], [2.89, 4.22, 48.59], [5.71, 3.28, 48.12], [2.88, 6.9, 48.14], [0.02, 0.03, 47.66], [2.84, 2.05, 47.79], [0.01, 1.7, 47.36], [2.85, 0.38, 47.38], [4.31, 2.72, 47.25], [1.45, 15.61, 47.28], [1.41, 2.72, 47.27], [4.29, 15.61, 47.29], [4.83, 4.4, 47.08], [1.95, 5.81, 47.08], [0.9, 4.41, 47.1], [3.79, 5.81, 47.07], [0.91, 1.75, 45.77], [3.78, 0.32, 45.78], [4.83, 1.75, 45.76], [1.96, 0.32, 45.78], [1.42, 3.43, 45.62], [4.31, 6.77, 45.62], [4.31, 3.43, 45.61], [1.44, 6.77, 45.62], [5.74, 4.49, 45.57], [2.87, 5.72, 45.56], [5.74, 6.19, 44.93], [2.87, 4.01, 44.93], [5.74, 2.87, 44.7], [2.87, 15.46, 44.71], [1.44, 5.1, 43.84], [4.31, 5.1, 43.84], [5.74, 0.09, 43.85], [2.87, 1.98, 43.84], [2.87, 15.43, 42.97], [5.74, 2.9, 42.97], [2.87, 4.0, 42.71], [5.74, 6.2, 42.71], [2.87, 5.7, 42.09], [5.74, 4.5, 42.08], [1.44, 6.77, 42.04], [4.31, 3.43, 42.04], [4.3, 6.77, 42.04], [1.43, 3.44, 42.04], [1.97, 0.32, 41.91], [4.84, 1.75, 41.91], [3.78, 0.32, 41.91], [0.91, 1.75, 41.91], [3.78, 5.82, 40.55], [0.91, 4.39, 40.55], [1.97, 5.82, 40.55], [4.84, 4.39, 40.55], [4.3, 15.63, 40.42], [1.43, 2.7, 40.42], [1.44, 15.63, 40.42], [4.31, 2.71, 40.42], [2.87, 0.44, 40.38], [5.74, 1.64, 40.37], [2.87, 2.13, 39.75], [5.74, 16.2, 39.75], [2.87, 6.96, 39.49], [5.74, 3.24, 39.49], [4.31, 1.04, 38.62], [1.44, 1.04, 38.62], [2.87, 4.16, 38.62], [5.74, 6.04, 38.62], [5.74, 3.24, 37.75], [2.87, 6.97, 37.74], [5.74, 16.19, 37.49], [2.87, 2.14, 37.48], [5.74, 1.64, 36.86], [2.87, 0.44, 36.86], [4.31, 2.71, 36.82], [1.44, 15.63, 36.82], [1.43, 2.7, 36.82], [4.3, 15.63, 36.82], [4.84, 4.39, 36.69], [1.97, 5.82, 36.68], [0.91, 4.39, 36.69], [3.78, 5.82, 36.69], [0.91, 1.75, 35.33], [3.78, 0.32, 35.32], [4.84, 1.75, 35.33], [1.97, 0.32, 35.32], [1.43, 3.43, 35.2], [4.3, 6.77, 35.19], [4.31, 3.43, 35.2], [1.44, 6.77, 35.19], [5.74, 4.5, 35.16], [2.87, 5.7, 35.15], [5.74, 6.2, 34.53], [2.87, 4.0, 34.53], [5.74, 2.9, 34.27], [2.87, 15.43, 34.27], [1.44, 5.1, 33.39], [4.31, 5.1, 33.39], [5.74, 0.09, 33.4], [2.87, 1.98, 33.39], [2.87, 15.49, 32.53], [0.01, 2.84, 32.49], [2.88, 4.02, 32.25], [5.74, 6.18, 32.25], [2.87, 5.73, 31.64], [0.01, 4.47, 31.65], [1.44, 6.79, 31.57], [4.32, 3.41, 31.57], [4.3, 6.78, 31.57], [1.44, 3.41, 31.56], [1.97, 0.33, 31.4], [4.85, 1.74, 31.38], [3.79, 0.33, 31.42], [0.92, 1.74, 31.37], [3.8, 5.81, 30.13], [0.92, 4.4, 30.14], [1.96, 5.81, 30.13], [4.83, 4.4, 30.14], [4.35, 15.57, 30.01], [1.44, 2.72, 29.92], [1.46, 15.56, 29.98], [4.32, 2.72, 29.92], [2.9, 0.33, 29.79], [5.76, 1.66, 29.74], [2.89, 1.93, 29.15], [-0.03, 16.29, 29.17], [2.89, 6.9, 29.04], [5.74, 3.35, 29.04], [2.31, 15.37, 26.98], [0.45, 6.14, 27.98]], "largest_force_eV_per_A": 0.053}, "notes_on_the_results": {"warnings": ["Na₂S₅'s bare levels, and so the dipole, are those of its partly filled plane, and may be far from a real surface's. So may the line-up, where the crystals hardly bond.", "The slab of MgB₇ carries a field, by which its levels are put 0.39 eV higher at the interface than in its middle. The values are less sure for that.", "Alone, the slab of MgB₇ has states deep in its gap, as a face that isn't fully reconstructed does. Its bare levels, the dipole and the work may therefore be far from a real surface's, and so may the line-up where the crystals hardly bond.", "The joined cell has next to no gap in r²SCAN, so the offsets depend on how the states there are filled.", "The joined cell has rearranged, moving an atom of S in Na₂S₅ by 3.2 Å and an atom of Mg in MgB₇ by 2.4 Å, and another search could end elsewhere.", "The crystals have begun to react or mix, and the values include that. These atoms have lost at least half of their shortest bonds to their own crystal, and are bonded to the other: 1 S of Na₂S₅ (from S to Mg), 5 S of Na₂S₅ (from S to B) and 1 Mg of MgB₇ (from B to S).", "Alone, the slab of MgB₇ has rearranged, moving an atom of Mg by 1.7 Å. Its bare levels are that slab's, and the work is measured against it."]}, "run_times": ["structure search with the learned potential PET-MAD and D3 (340 atoms): 1,144 s on 16 vCPUs (AMD EPYC).", "r²SCAN+rVV10 potentials and edges of a bulk crystal in our DFT code, 2 runs (28 to 32 atoms): 11 to 12 s each on 16 vCPUs (AMD EPYC, Intel Xeon).", "HSE06 band edges of a bulk crystal in our DFT code (28 atoms): 9 s on 60 vCPUs (AMD EPYC).", "HSE06 band edges of a bulk crystal in our DFT code (32 atoms): 22 s on 16 vCPUs (Intel Xeon).", "r²SCAN+rVV10 relaxation of a slab in our DFT code, 3 runs (84 to 340 atoms): 113 to 3,475 s each on 16 vCPUs (Intel Xeon).", "r²SCAN+rVV10 single point of a slab in our DFT code, 3 runs (84 to 340 atoms): 58 to 490 s each on 16 vCPUs (Intel Xeon)."]}